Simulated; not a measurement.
{"series": "Thermal ALD from MoI4 and SiH3CH3", "what_changes": "the film or its face", "about": "These values are gathered from the members' own records, and the series may have further members that aren't given here. A pair of members is compared in the methods that have both. The methods disagree on it if two put it in opposite orders, each by more than any stated margin, and it's otherwise too close to tell if one is within that margin. Signs are counted likewise. A percentage is null where the mean size is within the margin. Agreement between methods doesn't show that they're right.", "quantities": [{"quantity": "the lowest temperature at which the precursor by itself goes on depositing its metal, or a carbide, nitride, oxide or phosphide of it, in K", "methods_and_checks": ["Our own mean-field simulations of thermal ALD on one face of the film, every 25 °C from 50 to 650 °C, with rate constants from plane-wave DFT: rev-vdW-DF2's structures and vibrations, and each functional's single points. The model has only the film's own surface and buries free carbon only where a quantity says so, so it can miss the decomposition that ends a real window. It assumes that by-products never return, so that an uphill cycle can run, that a dose of Si or B limits itself, and that just one layer of a compound film can react in a cycle, and mixes freely. It also assumes that H and a co-reactant's own species don't crowd the precursor's, though in DFT's layers they do. Many windows rest on that, so a note gives rev-vdW-DF2's value with shared crowding where it differs. Each cycle has its own list of steps, whose choice can change a carbon-bearing precursor's growth hundreds of times, and decide whether there is any. A full layer can jam, since a step's products need their whole size in it, which can give a false lack of growth. Growth can be very sensitive to those sizes: making one residue 7% smaller cut one cycle's a hundredfold, and giving fragments that differ only in H their own sizes, in place of one, moved some onsets by over 200 K, in several functionals alike. Growth counts as the film's where it's near its composition, the precursor doesn't go on depositing with its residues, and no one foreign solid stays favoured, with over one atom a nm² of its foreign elements on the face, through all the doses (in unlimited growth, the precursor's) of the last cycle, or of most of the last ones where they swing. One usually is after some dose, so a real film may be impure. Growth doesn't count as self-limited where a longer dose of the precursor, or of a co-reactant with Al or Zn, was found to raise the deposit steeply, to several layers. All four functionals put every checked deposition from a halide, a carbonyl or RuO4 too far uphill, by about half of its enthalpy's mean size, so a lack of growth, or etching, may be false even where they agree. This model missed our pass mark against published processes (70% of each outcome right, and temperatures within 50 K, better than guessing their median and 75% in order). So did an earlier version, whose cases guided its changes. It ran at its own doses, on flat faces, and is fitted to no case, but wasn't built blind to any. Growth counted, self-limited or not, at any temperature that the paper tried, unless one foreign solid stayed favoured. The figures are rev-vdW-DF2's. Its new cases are too few for a pass. Of 6 processes that grew the metal, it grew it in 3, but all of those are just old cases with one more dose. In 6 that grew an oxide or a nitride, it grew no metal, but nothing else either. For 7 precursors, its temperatures of decomposition were a mean 219 K from the published ones (42% of the absolute temperature; +162 K with its sign), or 120 K (23%; +40 K) if their carbon can become graphite, against 85 K for guessing their median. Many of the published ones are only upper bounds, and one is disputed. On the old cases, which are no test of the changes, it grew the metal in 19 of the 24 that did (RPBE in 4, and rev-vdW-DF2 in 2 if every adsorbate crowds every other), and wrongly in 3 of the 11 that didn't. It was off by 78 K (16%; +58 K) in 18 lowest reported temperatures of growth, against 47 K for guessing, and by 267 K (50%; +255 K) in 8 of decomposition, or 126 K (24%; +37 K) with graphite, against 86 K. Temperatures outside 50 to 650 °C count as those ends, and without graphite 9 of the 15 precursors didn't decompose below 650 °C. Most of the processes that grew the metal burn the ligands of Ru, Rh or Ir, and none confirms the model's growth from a chloride, or of a silicide or an aluminide. The model also missed our pass mark on published processes for Co, Cu, Ni, Pt, W and four nitrides, with no silicide or aluminide among them. They were listed beforehand, but the model was then changed after runs on closely related cycles, and a few weren't calculated. In rev-vdW-DF2 it grew the metal in 13 of 15 that did (7 if every adsorbate crowds every other, and 4 in RPBE), though two of those were only a Cu precursor's own decomposition. The count stayed at 13 until more of nitrogen's steps were added, which made it 14, but that came after these results had been seen, so the gain is no test. It grew the metal in just 2 of 12 more that had been set aside as poorer tests. It grew a conducting nitride in 2 of 10 that did, and only from 450 °C. Of 28 that gave an oxide, another nitride or nothing, it wrongly grew the conductor in 11 (4 with that crowding), and nothing in 14. With O₂ or O₃ as the only co-reactant, all 12 processes of Co, Cu, Ni and W really gave oxides, but it gave the metal in 7. It was off by a mean 122 K (23% of the absolute temperature; +89 K with its sign) in 11 lowest reported temperatures of growth, most of all on the nitrides, against 79 K for guessing their median. In 11 temperatures of decomposition, many only bounds and none on Cu or Ni, it was off by 264 K (51%; +264 K), or 135 K (26%; +84 K) with graphite, against 66 K. Those figures count as 650 °C the 2 that didn't grow below that, and the 7 that didn't decompose (1 with graphite)."], "members": [{"member": "Mo₃Si(110)", "note": "Any metal from the precursor by itself grows at this compound face's rates, though it would soon cover the face, so such growth may be false. MoI3 leaves as fast as its vapour pressure in the model allows at 425 to 450 °C in r²SCAN+rVV10. That rate is an upper bound, and the pressure can be several powers of ten off, so any etching, onset or end of growth there is unsure. In rev-vdW-DF2 MoI4's dose is over 10,000 times its vapour pressure at 50 to 75 °C, so it would probably just condense there. The model doesn't let it, so any growth there may be false.", "rev-vdW-DF2": 423.0, "r²SCAN+rVV10": 498.0, "optB88-vdW": 448.0, "RPBE": 398.0}, {"member": "Mo₅Si₃(110)", "note": "Any metal from the precursor by itself grows at this compound face's rates, though it would soon cover the face, so such growth may be false. MoI3 leaves as fast as its vapour pressure in the model allows at 400 to 500 °C in rev-vdW-DF2; 425 to 550 °C in r²SCAN+rVV10; 425 to 500 °C in optB88-vdW. That rate is an upper bound, and the pressure can be several powers of ten off, so any etching, onset or end of growth there is unsure. In rev-vdW-DF2 MoI4's dose is over 10,000 times its vapour pressure at 50 to 75 °C, so it would probably just condense there. The model doesn't let it, so any growth there may be false.", "rev-vdW-DF2": 698.0, "r²SCAN+rVV10": 798.0, "optB88-vdW": 673.0, "RPBE": 623.0}, {"member": "hexagonal MoSi₂(10-11)", "note": "Any metal from the precursor by itself grows at this compound face's rates, though it would soon cover the face, so such growth may be false. MoI3 leaves as fast as its vapour pressure in the model allows at 425 °C in r²SCAN+rVV10. That rate is an upper bound, and the pressure can be several powers of ten off, so any etching, onset or end of growth there is unsure. In rev-vdW-DF2 MoI4's dose is over 10,000 times its vapour pressure at 50 to 75 °C, so it would probably just condense there. The model doesn't let it, so any growth there may be false. Near or below the simulated amounts of I*, DFT's layers rebuild the face or react, so their saturation is unsure, and a real face may go on reacting.", "rev-vdW-DF2": 423.0, "r²SCAN+rVV10": 498.0, "optB88-vdW": 423.0, "RPBE": 448.0}, {"member": "tetragonal MoSi₂(110)", "note": "Any metal from the precursor by itself grows at this compound face's rates, though it would soon cover the face, so such growth may be false. MoI3 leaves as fast as its vapour pressure in the model allows at 400 to 475 °C in rev-vdW-DF2; 425 to 575 °C in r²SCAN+rVV10; 425 to 500 °C in optB88-vdW. That rate is an upper bound, and the pressure can be several powers of ten off, so any etching, onset or end of growth there is unsure. In rev-vdW-DF2 MoI4's dose is over 10,000 times its vapour pressure at 50 to 75 °C, so it would probably just condense there. The model doesn't let it, so any growth there may be false.", "rev-vdW-DF2": 648.0, "r²SCAN+rVV10": 748.0, "optB88-vdW": 648.0, "RPBE": 573.0}, {"member": "tetragonal MoSi₂(112)", "note": "Any metal from the precursor by itself grows at this compound face's rates, though it would soon cover the face, so such growth may be false. MoI3 leaves as fast as its vapour pressure in the model allows at 425 °C in r²SCAN+rVV10. That rate is an upper bound, and the pressure can be several powers of ten off, so any etching, onset or end of growth there is unsure. In rev-vdW-DF2 MoI4's dose is over 10,000 times its vapour pressure at 50 to 75 °C, so it would probably just condense there. The model doesn't let it, so any growth there may be false.", "rev-vdW-DF2": 573.0, "r²SCAN+rVV10": 598.0, "optB88-vdW": 598.0, "RPBE": 573.0}], "agreement": {"margin": 25.0, "all methods but RPBE": {"on_each_member's_sign": {"agree": 5, "disagree": 0}, "on_each_pair's_order": {"agree": 8, "disagree": 0, "too_close_to_tell": 2}}, "all methods": {"on_each_member's_sign": {"agree": 5, "disagree": 0}, "on_each_pair's_order": {"agree": 7, "disagree": 0, "too_close_to_tell": 3}}, "r²SCAN+rVV10 against rev-vdW-DF2": {"on_each_member's_sign": {"agree": 5, "disagree": 0}, "on_each_pair's_order": {"agree": 9, "disagree": 0, "too_close_to_tell": 1}, "mean_difference": 75.0, "mean_absolute_difference_as_percent_of_the_mean_size": 13.6, "mean_absolute_difference_in_changes_between_members_as_percent_of_their_mean_size": 22.6}, "optB88-vdW against rev-vdW-DF2": {"on_each_member's_sign": {"agree": 5, "disagree": 0}, "on_each_pair's_order": {"agree": 8, "disagree": 0, "too_close_to_tell": 2}, "mean_difference": 5.0, "mean_absolute_difference_as_percent_of_the_mean_size": 2.7, "mean_absolute_difference_in_changes_between_members_as_percent_of_their_mean_size": 16.1}, "RPBE against rev-vdW-DF2": {"on_each_member's_sign": {"agree": 5, "disagree": 0}, "on_each_pair's_order": {"agree": 8, "disagree": 0, "too_close_to_tell": 2}, "mean_difference": -30.0, "mean_absolute_difference_as_percent_of_the_mean_size": 7.2, "mean_absolute_difference_in_changes_between_members_as_percent_of_their_mean_size": 35.5}}}, {"quantity": "the width of the film's window of self-limited growth up to 400 °C, in K (25 for each temperature in it)", "methods_and_checks": ["Our own mean-field simulations of thermal ALD on one face of the film, every 25 °C from 50 to 650 °C, with rate constants from plane-wave DFT: rev-vdW-DF2's structures and vibrations, and each functional's single points. The model has only the film's own surface and buries free carbon only where a quantity says so, so it can miss the decomposition that ends a real window. It assumes that by-products never return, so that an uphill cycle can run, that a dose of Si or B limits itself, and that just one layer of a compound film can react in a cycle, and mixes freely. It also assumes that H and a co-reactant's own species don't crowd the precursor's, though in DFT's layers they do. Many windows rest on that, so a note gives rev-vdW-DF2's value with shared crowding where it differs. Each cycle has its own list of steps, whose choice can change a carbon-bearing precursor's growth hundreds of times, and decide whether there is any. A full layer can jam, since a step's products need their whole size in it, which can give a false lack of growth. Growth can be very sensitive to those sizes: making one residue 7% smaller cut one cycle's a hundredfold, and giving fragments that differ only in H their own sizes, in place of one, moved some onsets by over 200 K, in several functionals alike. Growth counts as the film's where it's near its composition, the precursor doesn't go on depositing with its residues, and no one foreign solid stays favoured, with over one atom a nm² of its foreign elements on the face, through all the doses (in unlimited growth, the precursor's) of the last cycle, or of most of the last ones where they swing. One usually is after some dose, so a real film may be impure. Growth doesn't count as self-limited where a longer dose of the precursor, or of a co-reactant with Al or Zn, was found to raise the deposit steeply, to several layers. All four functionals put every checked deposition from a halide, a carbonyl or RuO4 too far uphill, by about half of its enthalpy's mean size, so a lack of growth, or etching, may be false even where they agree. This model missed our pass mark against published processes (70% of each outcome right, and temperatures within 50 K, better than guessing their median and 75% in order). So did an earlier version, whose cases guided its changes. It ran at its own doses, on flat faces, and is fitted to no case, but wasn't built blind to any. Growth counted, self-limited or not, at any temperature that the paper tried, unless one foreign solid stayed favoured. The figures are rev-vdW-DF2's. Its new cases are too few for a pass. Of 6 processes that grew the metal, it grew it in 3, but all of those are just old cases with one more dose. In 6 that grew an oxide or a nitride, it grew no metal, but nothing else either. For 7 precursors, its temperatures of decomposition were a mean 219 K from the published ones (42% of the absolute temperature; +162 K with its sign), or 120 K (23%; +40 K) if their carbon can become graphite, against 85 K for guessing their median. Many of the published ones are only upper bounds, and one is disputed. On the old cases, which are no test of the changes, it grew the metal in 19 of the 24 that did (RPBE in 4, and rev-vdW-DF2 in 2 if every adsorbate crowds every other), and wrongly in 3 of the 11 that didn't. It was off by 78 K (16%; +58 K) in 18 lowest reported temperatures of growth, against 47 K for guessing, and by 267 K (50%; +255 K) in 8 of decomposition, or 126 K (24%; +37 K) with graphite, against 86 K. Temperatures outside 50 to 650 °C count as those ends, and without graphite 9 of the 15 precursors didn't decompose below 650 °C. Most of the processes that grew the metal burn the ligands of Ru, Rh or Ir, and none confirms the model's growth from a chloride, or of a silicide or an aluminide. The model also missed our pass mark on published processes for Co, Cu, Ni, Pt, W and four nitrides, with no silicide or aluminide among them. They were listed beforehand, but the model was then changed after runs on closely related cycles, and a few weren't calculated. In rev-vdW-DF2 it grew the metal in 13 of 15 that did (7 if every adsorbate crowds every other, and 4 in RPBE), though two of those were only a Cu precursor's own decomposition. The count stayed at 13 until more of nitrogen's steps were added, which made it 14, but that came after these results had been seen, so the gain is no test. It grew the metal in just 2 of 12 more that had been set aside as poorer tests. It grew a conducting nitride in 2 of 10 that did, and only from 450 °C. Of 28 that gave an oxide, another nitride or nothing, it wrongly grew the conductor in 11 (4 with that crowding), and nothing in 14. With O₂ or O₃ as the only co-reactant, all 12 processes of Co, Cu, Ni and W really gave oxides, but it gave the metal in 7. It was off by a mean 122 K (23% of the absolute temperature; +89 K with its sign) in 11 lowest reported temperatures of growth, most of all on the nitrides, against 79 K for guessing their median. In 11 temperatures of decomposition, many only bounds and none on Cu or Ni, it was off by 264 K (51%; +264 K), or 135 K (26%; +84 K) with graphite, against 66 K. Those figures count as 650 °C the 2 that didn't grow below that, and the 7 that didn't decompose (1 with graphite)."], "members": [{"member": "Mo₃Si(110)", "note": "Any metal from the precursor by itself grows at this compound face's rates, though it would soon cover the face, so such growth may be false. MoI3 leaves as fast as its vapour pressure in the model allows at 425 to 475 °C in r²SCAN+rVV10; 425 °C in optB88-vdW. That rate is an upper bound, and the pressure can be several powers of ten off, so any etching, onset or end of growth there is unsure. In rev-vdW-DF2 MoI4's dose is over 10,000 times its vapour pressure at 50 to 75 °C, so it would probably just condense there. The model doesn't let it, so any growth there may be false. At 75 °C in RPBE the cycles don't settle, but swing, and their mean is given. Such swings need the model's uniform layer, and may not be real.", "rev-vdW-DF2": 0.0, "r²SCAN+rVV10": 0.0, "optB88-vdW": 0.0, "RPBE": 0.0}, {"member": "Mo₅Si₃(110)", "note": "Any metal from the precursor by itself grows at this compound face's rates, though it would soon cover the face, so such growth may be false. MoI3 leaves as fast as its vapour pressure in the model allows at 400 to 500 °C in rev-vdW-DF2; 425 to 550 °C in r²SCAN+rVV10; 425 to 525 °C in optB88-vdW. That rate is an upper bound, and the pressure can be several powers of ten off, so any etching, onset or end of growth there is unsure. In rev-vdW-DF2 MoI4's dose is over 10,000 times its vapour pressure at 50 to 75 °C, so it would probably just condense there. The model doesn't let it, so any growth there may be false. Growth counts as self-limited at 525 to 550 °C in r²SCAN+rVV10, though it's unlimited at a lower temperature. Only thresholds tell the two apart, so it may still rise in step with the dose.", "rev-vdW-DF2": 0.0, "r²SCAN+rVV10": 0.0, "optB88-vdW": 0.0, "RPBE": 0.0}, {"member": "hexagonal MoSi₂(10-11)", "note": "Any metal from the precursor by itself grows at this compound face's rates, though it would soon cover the face, so such growth may be false. MoI3 leaves as fast as its vapour pressure in the model allows at 425 °C in r²SCAN+rVV10. That rate is an upper bound, and the pressure can be several powers of ten off, so any etching, onset or end of growth there is unsure. In rev-vdW-DF2 MoI4's dose is over 10,000 times its vapour pressure at 50 to 75 °C, so it would probably just condense there. The model doesn't let it, so any growth there may be false. Near or below the simulated amounts of I*, DFT's layers rebuild the face or react, so their saturation is unsure, and a real face may go on reacting.", "rev-vdW-DF2": 0.0, "r²SCAN+rVV10": 0.0, "optB88-vdW": 0.0, "RPBE": 0.0}, {"member": "tetragonal MoSi₂(110)", "note": "Any metal from the precursor by itself grows at this compound face's rates, though it would soon cover the face, so such growth may be false. MoI3 leaves as fast as its vapour pressure in the model allows at 400 to 475 °C in rev-vdW-DF2; 425 to 575 °C in r²SCAN+rVV10; 425 to 500 °C in optB88-vdW. That rate is an upper bound, and the pressure can be several powers of ten off, so any etching, onset or end of growth there is unsure. In rev-vdW-DF2 MoI4's dose is over 10,000 times its vapour pressure at 50 to 75 °C, so it would probably just condense there. The model doesn't let it, so any growth there may be false.", "rev-vdW-DF2": 0.0, "r²SCAN+rVV10": 0.0, "optB88-vdW": 0.0, "RPBE": 0.0}, {"member": "tetragonal MoSi₂(112)", "note": "With shared crowding, 0 K. At 350 °C rev-vdW-DF2 favours solid MoI2 after MoI4, by 0.12 eV an atom; and SiC after SiH3CH3, by 0.69 eV an atom. The model keeps such atoms on top, for another dose to remove, so a real film may be less pure, or that solid. Any metal from the precursor by itself grows at this compound face's rates, though it would soon cover the face, so such growth may be false. MoI3 leaves as fast as its vapour pressure in the model allows at 425 °C in r²SCAN+rVV10. That rate is an upper bound, and the pressure can be several powers of ten off, so any etching, onset or end of growth there is unsure. In rev-vdW-DF2 MoI4's dose is over 10,000 times its vapour pressure at 50 to 75 °C, so it would probably just condense there. The model doesn't let it, so any growth there may be false. At 325 °C in r²SCAN+rVV10 the cycles don't settle, but swing, and their mean is given. Such swings need the model's uniform layer, and may not be real. In rev-vdW-DF2 at 250 to 400 °C a dose converts or removes nearly all of the main solid in the one layer within reach, so with a deeper reach it might go on. Near or below the simulated amounts of CHC* and Si*, DFT's layers rebuild the face or react, so their saturation is unsure, and a real face may go on reacting.", "RPBE": 0.0}]}]}